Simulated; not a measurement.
{"title": "Solution and diffusion of B in amorphous Ti₆₀Ni₄₀", "host": "amorphous Ti₆₀Ni₄₀", "guest": "B", "method": "Plane-wave PAW DFT in VASP 6.6.1, as means over periodic cells of 100 to 120 atoms that learned potentials quenched. The learned potential PET-MAD-S 1.6 mapped the guest's sites and hops. r²SCAN chose among them, and relaxed the lowest site and the highest saddle. PBEsol and RPBE are single points on those structures, scaled to their own volumes of the host, and may themselves prefer others. The searches, relaxations and vibrations used 400 eV, the k-point (¼, ¼, ¼), Gaussian smearing of 0.15 eV and, for most elements, cheaper PAW files. The final single points used 500 eV, a shifted 2×2×2 mesh and smearing of 0.1 eV, extrapolated to none, with the files B_GW, Ti_sv, Ni. Atoms were moved without spin. r²SCAN's final run was repeated from starting moments for the glass alone, and for another structure if that or a rough test of its own gained over 0.01 eV. The lower counts, and the other methods have no spin. r²SCAN favours moments, so a few μB in a cell needn't mean that the real glass is magnetic. The potential's own forces on the glass alone were subtracted from it, and we added weak springs against the glass's rearrangements, which it puts too low. Sites and tops were ranked by DFT's single points, less the potential's estimate of their further relaxation, and it also chose the steps of DFT's relaxations. The highest saddle was converged on DFT's forces, has a negative curvature along its mode, and was relaxed to both sides. The energies of the other sites and tops are r²SCAN's single points at structures that the potential relaxed, and so are too high, and can lie over the converged saddle. The chain's neighbours and jumps are all the potential's, and its sample of places is spread evenly over the potential's ranking.", "lab_check": "Its check against one experiment passed, which shows little. For B in a Ti–Ni glass, r²SCAN's activation energy of diffusion was 19% too low, and the effective barrier from D at 644 K was 3% too high, for marks of 25% that were set beforehand. That measurement was known to us, and the glass's own atoms probably move with the B. No other host or quantity was checked.", "known_errors": "Six cells with H, O or F were repeated in r²SCAN in four ways: on a 3×3×3 mesh, at 600 eV with more exact PAW files, relaxed on the final settings, and in a second program (our DFT code). The activation energy of diffusion moved by at most 0.08 eV or 6%, and the solution energy by at most 0.03 eV or 14% for H, and 0.11 eV or 3% for O and F. The search can err by more. A harder map, from another seed, changed neither energy in three cells with H. In six with O or F it left the solution energy alone, and changed the activation energy by −7 to +3%, or once by −13% through a fall of the glass's own. In three with Cl it moved the solution energy by −0.9 to +0.2 eV (up to 70%), and the activation energy by −8 to +39%. Relaxing four more sites in DFT gave a lower total energy in 2 of 12 cells with O or F, by 8 and 24% of the activation energy, perhaps through falls of the glass's own. No other guest had these tests. They came before a further search, with the guest in each host atom's place, which a cell names if it had it. Between the cells of one glass, the activation energy of diffusion has a standard deviation of about 15%. The solution energy's is 0.06 eV for H in alloys and 0.2 eV in nitrides and carbides (of a typical 0.4 eV), 0.2 to 0.3 eV for N, O and F (about 10%), 0.3 to 0.4 eV for B, C and Cl (35 to 50%), and 0.2, 0.45 and 0.7 eV for He, S and Ar (about 20%). Br's is 0.7 eV, as large as its typical value. A smaller difference between two hosts may be chance.", "the_host": {"cells": "3 periodic cells with no surface, chosen from four or five for a low energy and no strong Bragg peak, though so small a cell can be partly ordered or demixed. Learned potentials quenched them from the melt (NEP89, under 1 GPa, at about 1 and 20 K/ps). The learned PET-MAD-S 1.6 annealed each briefly and kept whichever of 530 or more local disturbances, swaps of unlike atoms among them, lowered it, and r²SCAN relaxed it to about zero stress, in our DFT code, which also gave its density and modulus. Such a glass can still settle further, and a deposited film can be more porous, less pure or crystalline.", "atoms_in_a_cell": {"Ni": 40, "Ti": 60}, "density_g_cm3": 6.07, "rough_bulk_modulus_GPa": 150.0}, "definitions": "The guest is one added, neutral atom in a cell of fixed size. No atom is taken out, so a slow reaction with the film could end lower. Its solution energy is that of the lowest site found, over the glass and one atom's share of α-rhombohedral B, in the same method. The activation energy of permeation is that of the highest saddle on the lowest chain of hops found that repeats without end, in whichever direction is easiest, from the same zero, and can be negative. That of diffusion is the difference of the two. Both are for a dilute guest that has found the lowest site, with no pores, surfaces or other guests, and none of the three includes vibrations. A chain restores the glass once in each period, so any easier way that leaves it changed, as by trading places with its atoms, is missed. Sites at which the potential shows that the glass has had a fall of its own aren't used. Where DFT still finds that the glass's moves at the site or the saddle lower it without the guest, that energy counts from the lower glass. The guest's own damage can hide such a fall, and none is taken out of the total energies of the chain and the other places. Vibrations are the guest's own, harmonic, with the host held, and at the saddle the two highest count. All three can be real there, since the unstable mode also moves the host. A zero-point term is to be added to its energy. D can be off by several orders of magnitude, and by most when cold. It's the chain's mean squared jump times the quantum harmonic rate from the lowest site over the highest saddle, with no tunnelling, no other sites filled and no other saddles. Its mean over the cells is geometric. A partial volume comes from the rise in pressure and the host's rough bulk modulus, and so does the estimated change at a relaxed volume, which isn't included in any value. Neighbours are at most 15% farther than the nearest atom, or 28% once each distance is divided by the sum of the two covalent radii. atoms_near gives the x, y and z from the guest, in Å, of the atoms within 3.4 Å. Charges are Bader's.", "means_over_the_cells": {"solution_energy_eV": {"r²SCAN": -1.37, "PBEsol": -1.43, "RPBE": -1.24}, "activation_energy_of_permeation_eV": {"r²SCAN": 0.37, "PBEsol": 0.33, "RPBE": 0.35}, "activation_energy_of_diffusion_eV": {"r²SCAN": 1.74, "PBEsol": 1.76, "RPBE": 1.59}, "zero-point_terms_eV": {"r²SCAN": {"activation_energy_of_diffusion": -0.01}}, "log10_of_D_in_m²_per_s": {"25 °C": {"r²SCAN": -35.9, "PBEsol": -36.3, "RPBE": -33.4, "spread": 2.9}, "100 °C": {"r²SCAN": -30.0, "PBEsol": -30.3, "RPBE": -28.0, "spread": 2.3}, "400 °C": {"r²SCAN": -19.5, "PBEsol": -19.7, "RPBE": -18.4, "spread": 1.3}}}, "methods_agree_on_the_sign_of": {"solution_energy": true, "activation_energy_of_permeation": true}, "methods'_spread_as_a_%_of_the_activation_energy_of_diffusion": 10, "by_cell": {"cell 1": {"search": "On the potential, 220 starts, 100 shakes of the lower sites and 264 rough paths gave sites at 116 places over 1 Å apart, and 45 saddles. No saddles were found to join 4 of the paths that were refined, which count by their highest points. In its further search for the lowest site, 1005 starts had the guest in a host atom's place, and that atom in a hole beside it.", "solution_energy_eV": {"r²SCAN": -1.14, "PBEsol": -1.12, "RPBE": -0.99}, "activation_energy_of_permeation_eV": {"r²SCAN": 0.31, "PBEsol": 0.33, "RPBE": 0.32}, "activation_energy_of_diffusion_eV": {"r²SCAN": 1.45, "PBEsol": 1.46, "RPBE": 1.31}, "r²SCAN": {"lowest_site": {"neighbours_Å": "Ni 1.97, Ni 2.08, Ni 2.13, Ti 2.25, Ti 2.30, Ti 2.31, Ti 2.36, Ti 2.43", "charge_e": -1.1, "cell's_moment_μB": {"with_the_guest": 5.39, "glass_alone": 4.65}, "wavenumbers_per_cm": "461, 523, 614", "partial_volume_Å³": 4.7, "estimated_change_at_a_relaxed_volume_eV": -0.02, "host's_largest_move_Å": "Ni 0.26", "without_the_guest": "the glass relaxes back", "atoms_near": "Ni -1.22 -1.07 -1.11; Ni 1.42 -1.24 -0.87; Ni -0.16 0.81 1.97; Ti 1.88 0.96 0.77; Ti 0.22 -1.88 1.31; Ti -0.94 2.08 -0.33; Ti 0.38 0.60 -2.25; Ti -2.13 -0.28 1.13; Ni 1.60 2.45 -1.11"}, "highest_saddle": {"neighbours_Å": "Ni 1.96, Ni 2.10, Ti 2.18, Ti 2.26, Ti 2.28, Ti 2.44, Ti 2.51", "charge_e": -1.28, "cell's_moment_μB": {"with_the_guest": 4.93, "glass_alone": 4.65}, "wavenumbers_per_cm": "244, 532, 642", "partial_volume_Å³": 9.6, "estimated_change_at_a_relaxed_volume_eV": -0.06, "host's_largest_move_Å": "Ti 0.95", "without_the_guest": "the glass relaxes back", "atoms_near": "Ni 0.29 1.94 -0.03; Ni 0.34 -0.94 -1.84; Ti 0.29 -2.07 0.61; Ti 0.03 0.50 2.20; Ti -1.41 0.83 -1.59; Ti 2.26 0.53 0.75; Ti -2.22 -0.99 0.64; Ni 2.42 -1.56 -0.40; Ti 2.00 0.98 -2.10; Ti -2.16 1.79 1.42"}, "total_energies_over_the_lowest_site's_on_the_searches'_settings_eV": {"an_even_sample_of_the_places": [["1 Ni, 6 Ti", 0.46], ["1 Ni, 6 Ti", 0.49], ["2 Ni, 5 Ti", 0.86], ["3 Ni, 4 Ti", 0.88], ["2 Ni, 6 Ti", 1.11], ["3 Ni, 6 Ti", 1.26], ["2 Ni, 5 Ti", 1.23], ["3 Ni, 5 Ti", 1.33], ["3 Ni, 4 Ti", 1.58], ["1 Ni, 5 Ti", 1.64]], "one_period_of_the_chain": [{"from": "3 Ni, 5 Ti", "site_eV": 1.22, "jump_Å": 2.1, "through": "2 Ni, 5 Ti", "converged_saddle_eV": 1.51}, {"from": "1 Ni, 5 Ti", "site_eV": 1.01, "jump_Å": 0.4, "through": "1 Ni, 5 Ti", "top_eV": 0.99}, {"from": "1 Ni, 6 Ti", "site_eV": 0.98, "jump_Å": 1.2, "through": "1 Ni, 5 Ti", "top_eV": 1.18}, {"from": "1 Ni, 5 Ti", "site_eV": 1.22, "jump_Å": 0.9, "saddle": "none on the potential"}, {"from": "1 Ni, 7 Ti", "site_eV": 0.62, "jump_Å": 1.4, "through": "1 Ni, 5 Ti", "top_eV": 1.31}, {"from": "2 Ni, 6 Ti", "site_eV": 1.33, "jump_Å": 1.6, "through": "3 Ni, 4 Ti", "top_eV": 1.47}, {"from": "3 Ni, 4 Ti", "site_eV": 0.69, "jump_Å": 2.5, "through": "3 Ni, 3 Ti", "top_eV": 1.58}, {"from": "3 Ni, 5 Ti", "site_eV": 0.6, "jump_Å": 2.2, "through": "3 Ni, 3 Ti", "top_eV": 1.01}, {"from": "3 Ni, 5 Ti", "site_eV": 0.39, "jump_Å": 2.9, "through": "2 Ni, 5 Ti", "rough_path's_top_eV": 1.53}, {"from": "4 Ni, 4 Ti", "site_eV": 0.57, "jump_Å": 2.5, "through": "2 Ni, 4 Ti", "top_eV": 1.55}, {"from": "2 Ni, 4 Ti", "site_eV": 0.91, "jump_Å": 1.9, "through": "2 Ni, 4 Ti", "top_eV": 1.28}, {"from": "3 Ni, 4 Ti", "site_eV": 0.79, "jump_Å": 1.3, "through": "2 Ni, 4 Ti", "top_eV": 1.05}, {"from": "2 Ni, 7 Ti", "site_eV": 0.71, "jump_Å": 2.3, "through": "2 Ni, 5 Ti", "top_eV": 1.52}, {"from": "3 Ni, 5 Ti", "site_eV": 0.92, "jump_Å": 0.5, "through": "2 Ni, 5 Ti", "top_eV": 0.96}, {"from": "3 Ni, 5 Ti", "site_eV": 0.35, "jump_Å": 2.4, "through": "2 Ni, 4 Ti", "rough_path's_top_eV": 1.37}, {"from": "3 Ni, 4 Ti", "site_eV": 0.8, "jump_Å": 0.4, "saddle": "none on the potential"}, {"from": "3 Ni, 4 Ti", "site_eV": 0.78, "jump_Å": 0.6, "through": "3 Ni, 5 Ti", "top_eV": 1.14}]}}}, "cell 2": {"search": "On the potential, 220 starts, 100 shakes of the lower sites and 314 rough paths gave sites at 118 places over 1 Å apart, and 42 saddles. No saddles were found to join 5 of the paths that were refined, which count by their highest points. In its further search for the lowest site, 1019 starts had the guest in a host atom's place, and that atom in a hole beside it.", "solution_energy_eV": {"r²SCAN": -1.24, "PBEsol": -1.36, "RPBE": -1.17}, "activation_energy_of_permeation_eV": {"r²SCAN": 0.44, "PBEsol": 0.29, "RPBE": 0.38}, "activation_energy_of_diffusion_eV": {"r²SCAN": 1.68, "PBEsol": 1.65, "RPBE": 1.56}, "r²SCAN": {"lowest_site": {"neighbours_Å": "Ni 2.17, Ti 2.33, Ti 2.34, Ti 2.38, Ti 2.43, Ti 2.43, Ti 2.43, Ti 2.47, Ti 2.97", "charge_e": -1.9, "cell's_moment_μB": {"with_the_guest": 3.14, "glass_alone": 3.69}, "wavenumbers_per_cm": "354, 479, 507", "partial_volume_Å³": 1.5, "estimated_change_at_a_relaxed_volume_eV": 0.0, "host's_largest_move_Å": "Ni 4.21", "without_the_guest": "the glass relaxes to another state, at +0.86 eV on the searches' settings", "atoms_near": "Ni -1.60 -0.13 1.45; Ti -0.58 -2.25 -0.15; Ti -1.02 1.88 -0.95; Ti 2.03 -1.17 -0.42; Ti 0.49 -1.07 2.12; Ti -0.08 -0.57 -2.36; Ti 0.03 1.70 1.74; Ti 1.69 1.70 -0.59; Ti -2.88 -0.45 -0.53"}, "highest_saddle": {"neighbours_Å": "Ni 1.90, Ni 1.92, Ti 2.19, Ti 2.31, Ti 2.40, Ti 2.41", "charge_e": -0.89, "cell's_moment_μB": {"with_the_guest": 3.15, "glass_alone": 3.69}, "wavenumbers_per_cm": "255, 490, 681", "partial_volume_Å³": 6.4, "estimated_change_at_a_relaxed_volume_eV": -0.03, "host's_largest_move_Å": "Ni 0.71", "without_the_guest": "the glass relaxes to another state, at +0.06 eV on the searches' settings", "atoms_near": "Ni 0.01 0.94 1.65; Ni -0.68 -1.37 -1.15; Ti 1.52 1.33 -0.86; Ti -2.25 0.41 0.38; Ti 1.60 -1.75 -0.31; Ti -0.70 -1.72 1.54; Ni -1.43 1.20 -1.70; Ni 2.32 0.10 1.35; Ni 1.37 -0.68 -2.44; Ti -0.64 2.96 -0.16"}, "total_energies_over_the_lowest_site's_on_the_searches'_settings_eV": {"an_even_sample_of_the_places": [["2 Ni, 5 Ti", 0.65], ["3 Ni, 6 Ti", 1.0], ["3 Ni, 6 Ti", 0.92], ["2 Ni, 6 Ti", 1.03], ["4 Ni, 3 Ti", 1.23], ["2 Ni, 6 Ti", 1.15], ["3 Ni, 5 Ti", 1.35], ["2 Ni, 6 Ti", 1.71], ["3 Ni, 5 Ti", 1.85], ["2 Ni, 5 Ti", 1.89]], "one_period_of_the_chain": [{"from": "3 Ni, 4 Ti", "site_eV": 1.38, "jump_Å": 2.0, "through": "2 Ni, 4 Ti", "converged_saddle_eV": 1.71}, {"from": "4 Ni, 6 Ti", "site_eV": 1.27, "jump_Å": 2.8, "through": "3 Ni, 3 Ti", "top_eV": 1.83}, {"from": "3 Ni, 5 Ti", "site_eV": 0.87, "jump_Å": 1.9, "through": "2 Ni, 4 Ti", "top_eV": 1.67}, {"from": "4 Ni, 5 Ti", "site_eV": 1.13, "jump_Å": 2.7, "through": "2 Ni, 4 Ti", "top_eV": 1.7}, {"from": "2 Ni, 6 Ti", "site_eV": 0.76, "jump_Å": 1.6, "through": "1 Ni, 4 Ti", "top_eV": 1.56}, {"from": "2 Ni, 5 Ti", "site_eV": 1.28, "jump_Å": 2.1, "through": "2 Ni, 3 Ti", "rough_path's_top_eV": 1.47}, {"from": "2 Ni, 6 Ti", "site_eV": 1.12, "jump_Å": 2.2, "through": "2 Ni, 5 Ti", "top_eV": 1.15}, {"from": "3 Ni, 5 Ti", "site_eV": 0.25, "jump_Å": 2.4, "through": "4 Ni, 4 Ti", "top_eV": 1.4}]}}}, "cell 3": {"search": "On the potential, 220 starts, 100 shakes of the lower sites and 385 rough paths gave sites at 120 places over 1 Å apart, and 76 saddles. No saddles were found to join 4 of the paths that were refined, which count by their highest points. In its further search for the lowest site, 1024 starts had the guest in a host atom's place, and that atom in a hole beside it.", "solution_energy_eV": {"r²SCAN": -1.74, "PBEsol": -1.8, "RPBE": -1.55}, "activation_energy_of_permeation_eV": {"r²SCAN": 0.35, "PBEsol": 0.37, "RPBE": 0.35}, "activation_energy_of_diffusion_eV": {"r²SCAN": 2.08, "PBEsol": 2.17, "RPBE": 1.9}, "r²SCAN": {"lowest_site": {"neighbours_Å": "Ni 2.12, Ni 2.17, Ti 2.32, Ti 2.39, Ti 2.44, Ti 2.45, Ti 2.53, Ti 2.56, Ti 2.59", "charge_e": -1.43, "cell's_moment_μB": {"with_the_guest": 2.59, "glass_alone": 3.46}, "wavenumbers_per_cm": "338, 465, 477", "partial_volume_Å³": -0.7, "estimated_change_at_a_relaxed_volume_eV": 0.0, "host's_largest_move_Å": "Ni 3.68", "without_the_guest": "the glass relaxes to another state, at +0.12 eV on the searches' settings", "atoms_near": "Ni -1.97 -0.78 0.15; Ni -1.09 1.35 -1.30; Ti 0.47 -2.27 0.12; Ti 2.13 -0.17 1.06; Ti 1.51 -0.61 -1.82; Ti 1.26 1.94 -0.81; Ti -0.62 -0.87 2.29; Ti -1.12 -1.24 -1.94; Ti -1.67 1.52 1.26; Ni 0.74 1.78 1.77"}, "highest_saddle": {"neighbours_Å": "Ni 1.88, Ni 1.93, Ti 2.17, Ti 2.23, Ti 2.25, Ti 2.41", "charge_e": -1.07, "cell's_moment_μB": {"with_the_guest": 2.76, "glass_alone": 3.46}, "wavenumbers_per_cm": "386, 497, 701", "partial_volume_Å³": 9.6, "estimated_change_at_a_relaxed_volume_eV": -0.05, "host's_largest_move_Å": "Ni 0.69", "without_the_guest": "the glass relaxes back", "atoms_near": "Ni -1.44 0.49 1.10; Ni 1.78 -0.60 -0.42; Ti -0.28 -0.52 -2.09; Ti 1.04 1.95 0.35; Ti -0.67 -2.08 0.56; Ti 1.22 -0.32 2.06; Ni -2.76 -1.35 -0.35; Ti -0.33 2.43 -2.08; Ti -2.88 0.83 -1.24; Ni -0.19 2.25 2.35; Ni 1.31 -2.46 -1.86"}, "total_energies_over_the_lowest_site's_on_the_searches'_settings_eV": {"an_even_sample_of_the_places": [["3 Ni, 5 Ti", 0.86], ["3 Ni, 6 Ti", 1.18], ["4 Ni, 4 Ti", 1.25], ["2 Ni, 6 Ti", 1.33], ["2 Ni, 7 Ti", 1.43], ["1 Ni, 6 Ti", 1.43], ["2 Ni, 6 Ti", 1.77], ["3 Ni, 6 Ti", 1.93], ["1 Ni, 7 Ti", 2.1], ["2 Ni, 5 Ti", 2.4]], "one_period_of_the_chain": [{"from": "3 Ni, 4 Ti", "site_eV": 1.62, "jump_Å": 2.1, "through": "2 Ni, 4 Ti", "converged_saddle_eV": 2.0}, {"from": "2 Ni, 6 Ti", "site_eV": 1.78, "jump_Å": 1.3, "through": "2 Ni, 5 Ti", "top_eV": 1.96}, {"from": "2 Ni, 5 Ti", "site_eV": 1.67, "jump_Å": 1.1, "through": "2 Ni, 4 Ti", "top_eV": 1.81}, {"from": "2 Ni, 4 Ti", "site_eV": 1.73, "jump_Å": 1.9, "saddle": "none on the potential"}, {"from": "3 Ni, 5 Ti", "site_eV": 0.91, "jump_Å": 1.2, "through": "2 Ni, 4 Ti", "top_eV": 1.62}, {"from": "2 Ni, 6 Ti", "site_eV": 1.56, "jump_Å": 2.0, "through": "2 Ni, 5 Ti", "top_eV": 1.9}, {"from": "2 Ni, 6 Ti", "site_eV": 1.08, "jump_Å": 0.4, "through": "1 Ni, 6 Ti", "top_eV": 1.16}, {"from": "2 Ni, 6 Ti", "site_eV": 1.16, "jump_Å": 1.9, "through": "2 Ni, 5 Ti", "top_eV": 1.69}, {"from": "2 Ni, 6 Ti", "site_eV": 1.2, "jump_Å": 1.2, "saddle": "none on the potential"}, {"from": "2 Ni, 6 Ti", "site_eV": 1.96, "jump_Å": 1.4, "through": "6 Ti", "top_eV": 2.02}, {"from": "7 Ti", "site_eV": 1.61, "jump_Å": 0.9, "through": "7 Ti", "top_eV": 1.86}, {"from": "7 Ti", "site_eV": 1.83, "jump_Å": 1.4, "saddle": "none on the potential"}, {"from": "1 Ni, 6 Ti", "site_eV": 1.01, "jump_Å": 1.4, "through": "1 Ni, 6 Ti", "top_eV": 2.21}, {"from": "1 Ni, 7 Ti", "site_eV": 2.1, "jump_Å": 2.8, "through": "1 Ni, 6 Ti", "top_eV": 1.99}, {"from": "1 Ni, 8 Ti", "site_eV": 0.21, "jump_Å": 2.5, "through": "7 Ti", "top_eV": 1.46}, {"from": "1 Ni, 7 Ti", "site_eV": 1.01, "jump_Å": 0.5, "through": "1 Ni, 6 Ti", "top_eV": 1.22}, {"from": "1 Ni, 7 Ti", "site_eV": 1.27, "jump_Å": 1.2, "through": "6 Ti", "top_eV": 1.7}, {"from": "1 Ni, 6 Ti", "site_eV": 1.65, "jump_Å": 1.8, "saddle": "none on the potential"}, {"from": "3 Ni, 5 Ti", "site_eV": 0.86, "jump_Å": 1.5, "through": "2 Ni, 5 Ti", "top_eV": 1.63}, {"from": "2 Ni, 6 Ti", "site_eV": 1.46, "jump_Å": 2.1, "through": "2 Ni, 4 Ti", "top_eV": 1.95}, {"from": "2 Ni, 5 Ti", "site_eV": 1.51, "jump_Å": 1.5, "through": "3 Ni, 4 Ti", "top_eV": 1.51}, {"from": "3 Ni, 5 Ti", "site_eV": 1.52, "jump_Å": 0.3, "through": "2 Ni, 5 Ti", "top_eV": 1.51}, {"from": "2 Ni, 5 Ti", "site_eV": 1.44, "jump_Å": 0.5, "through": "1 Ni, 5 Ti", "top_eV": 1.47}, {"from": "2 Ni, 5 Ti", "site_eV": 1.43, "jump_Å": 2.4, "through": "3 Ni, 3 Ti", "top_eV": 1.9}, {"from": "2 Ni, 4 Ti", "site_eV": 1.62, "jump_Å": 0.8, "through": "2 Ni, 5 Ti", "top_eV": 1.81}, {"from": "3 Ni, 5 Ti", "site_eV": 1.79, "jump_Å": 2.1, "through": "3 Ni, 3 Ti", "top_eV": 1.92}, {"from": "2 Ni, 5 Ti", "site_eV": 0.79, "jump_Å": 2.4, "through": "2 Ni, 5 Ti", "top_eV": 1.88}, {"from": "2 Ni, 4 Ti", "site_eV": 1.22, "jump_Å": 2.3, "through": "2 Ni, 4 Ti", "top_eV": 2.09}, {"from": "2 Ni, 6 Ti", "site_eV": 1.46, "jump_Å": 1.4, "through": "2 Ni, 5 Ti", "top_eV": 1.93}, {"from": "2 Ni, 6 Ti", "site_eV": 1.77, "jump_Å": 2.0, "through": "2 Ni, 5 Ti", "top_eV": 2.04}, {"from": "2 Ni, 7 Ti", "site_eV": 1.08, "jump_Å": 1.3, "through": "1 Ni, 6 Ti", "top_eV": 1.7}, {"from": "2 Ni, 6 Ti", "site_eV": 1.52, "jump_Å": 2.0, "through": "1 Ni, 5 Ti", "top_eV": 2.03}, {"from": "2 Ni, 6 Ti", "site_eV": 1.77, "jump_Å": 0.6, "through": "2 Ni, 6 Ti", "top_eV": 1.7}, {"from": "2 Ni, 6 Ti", "site_eV": 1.54, "jump_Å": 1.6, "through": "2 Ni, 5 Ti", "top_eV": 1.96}, {"from": "1 Ni, 6 Ti", "site_eV": 1.64, "jump_Å": 1.3, "saddle": "none on the potential"}, {"from": "2 Ni, 6 Ti", "site_eV": 1.32, "jump_Å": 1.5, "through": "2 Ni, 5 Ti", "rough_path's_top_eV": 1.76}]}}}}, "doubts": ["Some of these results are doubtful; see the notes after them."], "notes_on_the_results": {"doubts": ["In cell 2, at the lowest site one of the host's Ni atoms has moved 4.2 Å, to another place. The search can miss lower sites of that sort, and the way to this one wasn't calculated.", "In cell 3, at the lowest site one of the host's Ni atoms has moved 3.7 Å, to another place. The search can miss lower sites of that sort, and the way to this one wasn't calculated.", "In cell 3, a site of the chain moved over 1 Å from all its sites when DFT relaxed it, so the chain may not join there as it does on the potential."]}, "run_times": ["r²SCAN relaxation of the glass alone, in VASP, 3 runs (100 atoms): 1,021 to 1,154 s each on 16 vCPUs (Intel Xeon).", "a map of the guest's sites and hops on the learned potential PET-MAD-S 1.6, 3 runs (101 atoms): 3,335 to 3,839 s each on 32 vCPUs (AMD EPYC, Intel Xeon).", "r²SCAN single points, relaxations and vibrations at the guest's sites, in VASP, 6 runs (101 atoms): 2,985 to 7,578 s each on 32 vCPUs (AMD EPYC, Intel Xeon).", "final r²SCAN single point without spin, in VASP, 11 runs (100 to 101 atoms): 1,365 to 2,513 s each on 32 vCPUs (AMD EPYC, Intel Xeon).", "final r²SCAN single point with spin, in VASP, 11 runs (100 to 101 atoms): 4,148 to 8,568 s each on 32 vCPUs (AMD EPYC, Intel Xeon).", "r²SCAN single points with and without spin, in VASP, 8 runs (101 atoms): 1,365 to 2,859 s each on 16 vCPUs (AMD EPYC, Intel Xeon).", "final PBEsol single point without spin, in VASP, 11 runs (100 to 101 atoms): 442 to 949 s each on 32 vCPUs (AMD EPYC, Intel Xeon).", "final RPBE single point without spin, in VASP, 11 runs (100 to 101 atoms): 540 to 1,006 s each on 32 vCPUs (AMD EPYC, Intel Xeon).", "r²SCAN relaxation of the glass with its guest taken out, in VASP, 18 runs (100 atoms): 1,168 to 2,746 s each on 16 vCPUs (AMD EPYC, Intel Xeon).", "r²SCAN single points, saddles and vibrations along the guest's chains of hops, in VASP, 3 runs (101 atoms): 17,037 to 46,987 s each on 32 vCPUs (AMD EPYC, Intel Xeon).", "the guest in the host's atoms' places, on the learned potential PET-MAD-S 1.6, 3 runs (101 atoms): 1,144 to 2,278 s each on 32 vCPUs (AMD EPYC, Intel Xeon).", "r²SCAN single points of the guest's gas or crystal, in VASP (12 atoms): 258 s on 16 vCPUs (AMD EPYC).", "PBEsol single points of the guest's gas or crystal, in VASP (12 atoms): 180 s on 16 vCPUs (AMD EPYC).", "RPBE single points of the guest's gas or crystal, in VASP (12 atoms): 163 s on 16 vCPUs (AMD EPYC)."]}